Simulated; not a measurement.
{"formula": "Ti3Rh", "space_group": "Immm", "property": "orbital make-up of the electronic states", "method": {"name": "r²SCAN, with Löwdin's projections of the states", "program": "our DFT code", "known_error": "In our tests on 61 crystals, our DFT code and VASP agreed within 0.05 eV on a centre and 1 point on a share nine times in ten, but another choice of orbitals often changes a share by 10 to 60% of itself, and typically moves a centre by 0.1 eV, or by 0.3 for an early metal's d and 0.7 for a metal's p."}, "notes": ["Our DFT code projects the states on free atoms' orbitals, made orthogonal by Löwdin's method, and our own script averages over energy, so counts and shares are approximate.", "A shell's centre is the mean energy of the middle 80% of its filled states, over all its element's atoms, and its marks are the means around their 10% and 90% points. Its count includes its share of the bonds, so a formally empty shell has one too.", "Energies are from the Fermi level, and states are counted down to −12 eV, or −17 for Ti 3d. A shell may have gaps between its marks, so its centre is a mean and needn't be a level. Weight in a distant band can pull a mark far out, and the centre too.", "Densities of states are of both spins, and are converged to about 5%, except beside narrow peaks and in dips. Those at the Fermi level are averaged over about 0.1 eV, so beside a steep edge they take in its tail.", "The rest of the states lies in shells that aren't named, such as most elements' outer s, or in no orbital, as between the atoms. Most metals' empty p shells aren't projected on, so their neighbours' counts and shares take in part of that weight."], "caution": "The crystal's structure or ground state is in some doubt; see the notes after the results.", "structure": {"cell": {"a": 3.092, "b": 4.432, "c": 9.111}, "sites": [["Ti", "2a", 0, 0, 0], ["Ti", "4j", 0.5, 0, 0.2624], ["Rh", "2c", 0.5, 0.5, 0]], "relaxed_in": "r²SCAN", "starting_structure": "a guess, made by putting other elements into another crystal's structure, and relaxing or resizing it with learned potentials"}, "values": {"filled_shells": {"Ti 3d": {"electrons_per_atom": 2.9, "centre_eV": -1.56, "lower_mark_eV": -3.8, "upper_mark_eV": -0.3}, "Rh 4d": {"electrons_per_atom": 8.3, "centre_eV": -3.45, "lower_mark_eV": -4.3, "upper_mark_eV": -2.1}}, "states_at_the_fermi_level_per_eV_per_atom": 0.85, "mean_states_per_eV_per_atom_in_ranges_from_the_fermi_level": {"−1.5 to 0 eV": 1.03, "−0.3 to 0 eV": 0.96, "0 to 0.3 eV": 0.89, "0 to 1.5 eV": 1.29}, "shares_at_the_fermi_level_percent": {"Ti 3d": 75, "Rh 4d": 8, "the rest": 17}, "states_at_the_fermi_level_per_eV_per_atom_of_its_element": {"Ti 3d": 0.85, "Rh 4d": 0.27}}, "ground_state": {"method": "r²SCAN", "program": "our DFT code", "energy_above_hull_meV_per_atom": 24, "magnetic_order": "antiferromagnetic", "kind_of_order_is_decided_in_this_method": false}, "notes_on_the_results": {"notes": ["Within 1.5 eV of the Fermi level the density of states, per eV and atom and averaged over about 0.1 eV, is highest (1.72) at +1.45 eV. Within 1.5 eV of the Fermi level it is lowest (0.77) at −1.25 eV.", "The remaining notes are on the crystal's structure and ground state.", "The magnetic order is undecided, since the lowest states are too close to rank with confidence. Only some starts reach its moments, and DFT often gives such a metal moments that the real one lacks, so this one's may not be real.", "In its magnetic order, a distortion strains the crystal by up to 0.2%, which is averaged out in the structure that is given."]}, "run_times": {"this_property": ["Our DFT code, r²SCAN single point with density of states (8 atoms, 448 k-points, 2,925-point k-mesh for the density of states, spin-polarised): 25 s on 16 vCPUs (AMD EPYC)."]}}